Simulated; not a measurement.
{"formula": "Sr3NF3", "space_group": "Pm-3m", "property": "Bader charges", "method": {"name": "r²SCAN, with Bader's analysis of the density", "program": "our DFT code", "known_error": "In our tests on over 100 crystals, our DFT code's and VASP's mean charges of an element differed by 0.01 e in the median, and by about 0.3 e at most, in perchlorates, where our DFT code's match a calculation with all the electrons."}, "notes": ["A Bader charge is not an oxidation state: in a salt it's usually smaller, and in an alloy it also counts how the atoms share the space.", "Our own script averages the atoms' charges, and gives any maximum of the density on a bond between two like atoms of a non-metal or metalloid to those atoms.", "The remaining notes are on the crystal's structure and ground state.", "The gap in r²SCAN is typically 20 to 30% too narrow, by our tests."], "values": {"mean_charges_e": {"Sr": 1.55, "N": -2.03, "F": -0.87}, "mean_basin_volumes_Å3": {"Sr": 18.0, "N": 21.8, "F": 19.1}}, "structure": {"cell": {"a": 5.144}, "sites": [["Sr", "3c", 0, 0.5, 0.5], ["N", "1b", 0.5, 0.5, 0.5], ["F", "3d", 0.5, 0, 0]], "relaxed_in": "r²SCAN", "starting_structure": "a guess, made by putting other elements into another crystal's structure, and relaxing or resizing it with learned potentials"}, "ground_state": {"method": "r²SCAN", "program": "our DFT code", "energy_above_hull_meV_per_atom": 86, "magnetic_order": "none"}, "notes_on_the_results": {"notes": ["The basins leave out 2% of the cell, where the density is under 0.001 electrons per bohr³."]}, "run_times": {"this_property": ["Our DFT code, r²SCAN single point with Bader charges (7 atoms, 7×7×7 k-mesh): 5 s on 4 vCPUs (AMD EPYC)."]}}